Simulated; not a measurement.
{"reaction": "MoO2I2 + AlH(CH3)2 → MoH(O)2I + Al(CH3)2I", "what": "Exchange of ligands in the gas: I on Mo changes places with H on the Al of AlH(CH3)2.", "about": "One reaction of two uncharged molecules in the gas. The first is a precursor for atomic layer or chemical vapour deposition, a fragment of one or the product of its earlier exchanges, and the other a co-reactant, etchant, by-product or radical that it may meet. Such reactions run where doses overlap, and are only analogues of those on a surface. The reaction was listed by rule, so the same pair may react faster in another way, and its molecules may never have been made. Each is taken as a monomer, though some, such as BH3 and many of Al's, dimerise. Formulas show which atoms are joined, and no multiple bonds.", "method": {"program": "PySCF 2.15.1, in Gaussian basis sets with density fitting. Elements beyond Kr have scalar-relativistic core potentials, and lighter ones no relativity.", "search": "The learned potential OrbMol-v2 searched each molecule's shapes, conformers and spins. It sought the path from random guesses with the bonds half made, and by drawing the free molecules together, and followed each saddle down on both sides. Isomers of one complex are taken to interconvert freely.", "structures": "The lowest few forms of each molecule and the lowest path's saddles were relaxed in ωB97X-D3(BJ), in def2-TZVP with def2-SVP on C and H. So were that path's intermediates, and the reactants' complex and the deepest one where the potential binds them by over 34 kJ/mol, in one whole spin. That functional also gave the harmonic vibrations (by finite differences), the dipoles, the Mayer bond orders and the Hirshfeld charges, whose free atoms are spherical, spin-restricted Hartree–Fock ones.", "energies": "Single points on those structures in def2-TZVPD, with no counterpoise correction. ωB97M-V is the main method, and each molecule has the spin that is lowest in it. Open shells are unrestricted, and so is a singlet saddle, pair's complex or molecule with a partly filled d shell, where ωB97X-D3(BJ) finds that lower. Those states were tested for stability only in that functional, from which the others start. The d⁰ molecules of Cr, Ru and Os were tested too, unless a doubt says otherwise, but are taken as open shells only where all four functionals prefer that by 8 kJ/mol or more, since exact exchange favours it. Other singlet molecules are restricted and untested. r²SCAN has no exact exchange, and usually puts barriers too low. Spin–orbit coupling is left out, but for the levels of free O, OH and halogen atoms, which are from separate first-order PBE0 runs in our DFT code.", "CCSD(T)": "On restricted Hartree–Fock orbitals with a frozen core, in def2-TZVPP, plus MP2's change on going to def2-QZVPP. It isn't extrapolated to a complete basis. Transition metals' outer s and p shells, and the d shells of Ga to Br and In to I, are correlated in these valence bases with no counterpoise correction, which overbinds their saddles and complexes (by up to 26 kJ/mol, or 39%, in a few tests in MP2).", "thermal_terms": "Ideal gases at 1 bar, of rigid rotors with unscaled harmonic vibrations, each in one conformer. The entropy of modes under about 100 cm⁻¹ is damped by Grimme's formula. All the methods share these terms.", "rates": "Transition-state theory from the free reactants over each saddle, with Eckart's tunnelling. That is in series with their meeting, as hard spheres 5 Å across, and with the products' parting, by detailed balance with such a meeting (or for a single product, with its falling apart at kT/h). They're forward rates, in the limit of high pressure, with any complex in a steady state. An error of 10 kJ/mol changes one eightfold at 300 °C. The shared entropies' error can be tenfold too, and isn't in the spread."}, "known_errors": ["Against measurements on small molecules, ωB97M-V missed three of our five marks. Its reaction enthalpies are off by 7 kJ/mol on average (8%) in 27 cases with no transition metal, which passed, and by 20 (24%) in 14 with one, which missed. Its 16 rates of abstraction are off threefold on average, which passed. Its 12 other rates are off twentyfold, and their changes between like cases by 106%, which missed. The worst are its only two of transition metals: Ti(NMe2)4 with NH3 is ten million times too slow, for no known reason, and Fe(CO)4 with H2, which changes spin, 20,000 times too fast. Its 20 activation energies are off by 7 kJ/mol (42%), which missed. In that order CCSD(T), which lacks that Ti case, is off by 6%, 16%, elevenfold, eightfold and 21%. Four more cases have no calculated rate. Nearly all the rates are of silanes and germanes, and none is of Mo, W, Ru, Rh or Ir, nor of an exchange between centres, a silylation, an addition to an oxo or a transfer of O.", "In 47 random cases with a rate, most of them small, a separate search from other random starts gave one over ten times higher in 1 (2%), by 300,000 times, and over ten times lower in 2.", "DFT refines only the potential's lowest saddle for a stage, unless that fails. "], "molecules": {"MoO2I2": {"spin": "singlet", "reacting_bonds": ["Mo–I 2.57 Å, order 1.12"], "charges_e": ["Mo +0.75"], "dipole_D": 1.74, "symmetry_number": 2}, "AlH(CH3)2": {"spin": "singlet", "reacting_bonds": ["Al–H 1.59 Å, order 0.94"], "charges_e": ["Al +0.55"], "dipole_D": 0.75, "symmetry_number": 2}, "MoH(O)2I": {"spin": "singlet", "reacting_bonds": ["Mo–H 1.70 Å, order 0.93"], "charges_e": ["Mo +0.79"], "dipole_D": 1.96, "symmetry_number": 1}, "Al(CH3)2I": {"spin": "singlet", "reacting_bonds": ["Al–I 2.47 Å, order 1.13"], "charges_e": ["Al +0.53"], "dipole_D": 2.25, "symmetry_number": 2}}, "reaction_enthalpy_at_298_K_kJ_mol": {"ωB97M-V": -35.9, "PW6B95-D3(BJ)": -22.3, "PBE0-D3(BJ)": -25.2, "r²SCAN-D4": -20.1, "CCSD(T)": -22.5, "range": "15.8 kJ/mol, 63% of their mean size", "signs": "agree"}, "of_which_zero_point_kJ_mol": 3.0, "reaction_entropy_at_298_K_J_mol_K": 11.1, "ωB97M-V_reaction_free_energy_at_1_bar_kJ_mol": {"100 °C": -40.2, "200 °C": -41.5, "300 °C": -42.8, "400 °C": -44.2}, "paths": [{"whole_spin": "singlet", "tries": 64, "path": "The lowest found. A lower one may exist.", "stages": [{"no_barrier": "On the potential the free reactants can fall together into the products' complex with no barrier. ωB97X-D3(BJ) single points at 22 places on that approach, from +3 to -157 kJ/mol over those molecules in their lowest spins, show none over 4 kJ/mol, though one between two of them wouldn't show, and that functional and basis tend to bind more than ωB97M-V does."}], "lowest_complexes_found": [{"what": "the products' complex", "enthalpy_over_the_free_reactants_at_298_K_kJ_mol": {"ωB97M-V": -169.9, "PW6B95-D3(BJ)": -166.4, "PBE0-D3(BJ)": -167.1, "r²SCAN-D4": -155.0, "range": "14.9 kJ/mol, 9% of their mean size", "signs": "agree"}, "entropy_at_298_K_J_mol_K": -175.9, "parting": ["Mo–I 2.72 Å, order 0.93", "Al–H 3.95 Å, order 0.00"], "forming": ["Mo–H 1.68 Å, order 0.90", "Al–I 2.76 Å, order 0.34"], "other_bonds_between_the_two": ["O–Al 1.81 Å, order 0.72"], "charge_on_the_first_reactants_atoms_e": -0.03}, {"what": "the reactants' complex", "enthalpy_over_the_free_reactants_at_298_K_kJ_mol": {"ωB97M-V": -82.9, "PW6B95-D3(BJ)": -94.8, "PBE0-D3(BJ)": -92.4, "r²SCAN-D4": -90.8, "range": "11.9 kJ/mol, 13% of their mean size", "signs": "agree"}, "entropy_at_298_K_J_mol_K": -184.3, "parting": ["Mo–I 2.57 Å, order 1.22", "Al–H 1.70 Å, order 0.49"], "forming": ["Mo–H 2.04 Å, order 0.41", "Al–I 4.04 Å, order 0.00"], "other_bonds_between_the_two": ["Mo–Al 2.84 Å, order 0.18", "O–Al 1.94 Å, order 0.51"], "charge_on_the_first_reactants_atoms_e": 0.09}]}], "rates": {"no_saddle": "The methods enter only by the reaction's free energy, so their agreement says nothing of the rate's error.", "°C": [100, 200, 300, 400], "log10_rate_constant_cm3_per_molecule_and_s": {"hard spheres": [-9.5, -9.5, -9.4, -9.4]}, "ωB97M-V_log10_chance_per_collision": [0.0, 0.0, 0.0, 0.0], "ωB97M-V_limited_at_300_°C_by": "the reactants' meeting, so this is only a ceiling, and the need to line up can make the real rate far lower"}, "doubts": ["Some of these results are doubtful; see the notes after them."], "notes_on_the_results": {"doubts": ["At 100 °C and 1 bar a complex's free energy in ωB97M-V is 64 kJ/mol under both the free reactants' and the products'. So once collisions have cooled it the pair can be held there, and the products may come far more slowly than this rate, which counts only free reactants."]}, "run_times": ["search over shapes, conformers and spins, with the learned potential OrbMol-v2, 4 runs (5 to 10 atoms): 14 to 20 s each on 4 vCPUs (AMD EPYC).", "ωB97X-D3(BJ) relaxations and vibrations, and single points in four functionals, in PySCF, 2 runs (5 atoms): 144 to 438 s each on 8 vCPUs (AMD EPYC).", "ωB97X-D3(BJ) relaxations and vibrations, and single points in four functionals, in PySCF, 2 runs (10 atoms): 106 to 277 s each on 4 vCPUs (AMD EPYC).", "search for a reaction's path, with the learned potential OrbMol-v2 (15 atoms): 350 s on 16 vCPUs (AMD EPYC).", "ωB97X-D3(BJ) single points along a path, in PySCF (15 atoms): 376 s on 16 vCPUs (AMD EPYC).", "ωB97X-D3(BJ) relaxation of a complex, its vibrations, and single points in four functionals, in PySCF, 2 runs (15 atoms): 1,232 to 1,603 s each on 16 vCPUs (AMD EPYC).", "CCSD(T) in a triple-zeta basis, and MP2 in that and a quadruple-zeta one, in PySCF, 3 runs (5 to 10 atoms): 176 to 1,362 s each on 8 vCPUs (AMD EPYC).", "CCSD(T) in a triple-zeta basis, and MP2 in that and a quadruple-zeta one, in PySCF (10 atoms): 158 s on 4 vCPUs (AMD EPYC)."]}